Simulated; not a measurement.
{"series": "Au clusters on bare monoclinic HfO₂(-111)", "what_changes": "the number of atoms", "about": "These values are gathered from the members' own records, and the series may have further members that aren't given here. A pair of members is compared in the methods that have both. The methods disagree on it if two put it in opposite orders, each by more than any stated margin, and it's otherwise too close to tell if one is within that margin. Signs are counted likewise. A percentage is null where the mean size is within the margin. Agreement between methods doesn't show that they're right.", "quantities": [{"quantity": "heaped less flat, for the whole cluster (positive if flat is lower), in eV", "methods_and_checks": ["Slab DFT in our DFT code, on the lowest flat and heaped clusters that a search with learned potentials and DFT found. Each semilocal method relaxed those, and any hybrid's or VASP's values are single points. A positive binding is a gain. One that breaks or much stretches a bond of the slab counts as reacted, and is used only where no other was found, or where most clusters react. A cluster is heaped if an atom sits on top of others, or stands over 1.2 Å above one and clearly further from the slab, so an upright one counts. Any other is called flat, and can be tilted, puckered or even three-dimensional. Either may be a saddle. This method missed our own marks against measurements. In r²SCAN+rVV10, dimers' binding on metals had a median error of 47% (0.09 eV; always guessing the measured median gives 34%), too strong in 6 of 14, with the right sign in 10 of 11 changes over 0.1 eV. Lone atoms' binding, nearly all on metals, had a median error of 26% (0.53 eV; always guessing the measured median gives 15%), too strong in 21 of 26, with the right sign in 48 of 62 changes over 0.1 eV. Whether the flat cluster of six is the lower gave the observed wetting in 50 of 59 pairs, and wrongly said 'wets' in 9 and 'does not wet' in 0, while guessing that metals alone are wetted gets 50. No nitride, silica or passivated face was among these. The search can miss a form's lowest cluster, and the slab, its mesh or a sheet's cell can be too small. A search of twice the effort from another seed, on 25 random pairs whose surface mostly stays intact, ended over 0.1 eV lower for 8 of 129 structures and as much higher for 1 (by at most 1.2 eV, or 11% of that one's binding against free atoms). It found 6 forms that the first hadn't, and missed 3. With a denser mesh (and a metal one layer thicker) or a wider sheet, the binding per atom of 12 clusters of four against free atoms moved by at most 0.09 eV (2%). Heaped less flat moved by at most 0.11 eV (10% of its mean size), but for one case whose new search missed the lowest heap, by 2.0 eV."], "members": [{"member": "2 atoms", "r²SCAN+rVV10": 0.79, "PBEsol": 0.57, "rev-vdW-DF2": 0.59, "HSE06+D3(BJ)": 0.67}, {"member": "3 atoms", "r²SCAN+rVV10": 0.12, "PBEsol": 0.15, "rev-vdW-DF2": 0.02}, {"member": "4 atoms", "note": "Its flat form's atoms differ in height by 0.9 Å, so that form isn't a level layer.", "r²SCAN+rVV10": 0.11, "PBEsol": 0.02, "rev-vdW-DF2": 0.0, "HSE06+D3(BJ)": 0.02}, {"member": "5 atoms", "note": "Its own record lists doubts.", "r²SCAN+rVV10": 0.01, "PBEsol": -0.08, "rev-vdW-DF2": -0.06}, {"member": "6 atoms", "note": "Its flat form's atoms differ in height by 0.9 Å, so that form isn't a level layer. Its own record lists doubts.", "r²SCAN+rVV10": -0.25, "PBEsol": -0.23, "rev-vdW-DF2": -0.26, "HSE06+D3(BJ)": -0.32}], "agreement": {"margin": 0.05, "all methods": {"on_each_member's_sign": {"agree": 2, "disagree": 0, "too_close_to_tell": 3}, "on_each_pair's_order": {"agree": 9, "disagree": 0, "too_close_to_tell": 1}}, "PBEsol against r²SCAN+rVV10": {"on_each_member's_sign": {"agree": 3, "disagree": 0, "too_close_to_tell": 2}, "on_each_pair's_order": {"agree": 9, "disagree": 0, "too_close_to_tell": 1}, "mean_difference": -0.07, "mean_absolute_difference_as_percent_of_the_mean_size": 35.2, "mean_absolute_difference_in_changes_between_members_as_percent_of_their_mean_size": 27.9}, "rev-vdW-DF2 against r²SCAN+rVV10": {"on_each_member's_sign": {"agree": 2, "disagree": 0, "too_close_to_tell": 3}, "on_each_pair's_order": {"agree": 9, "disagree": 0, "too_close_to_tell": 1}, "mean_difference": -0.098, "mean_absolute_difference_as_percent_of_the_mean_size": 38.3, "mean_absolute_difference_in_changes_between_members_as_percent_of_their_mean_size": 19.2}, "HSE06+D3(BJ) against r²SCAN+rVV10": {"on_each_member's_sign": {"agree": 2, "disagree": 0, "too_close_to_tell": 1}, "on_each_pair's_order": {"agree": 3, "disagree": 0}, "mean_difference": -0.0933, "mean_absolute_difference_as_percent_of_the_mean_size": 24.3, "mean_absolute_difference_in_changes_between_members_as_percent_of_their_mean_size": 4.8}}}, {"quantity": "binding of the last atom, against a lone adatom, in eV", "methods_and_checks": ["Slab DFT in our DFT code, on the lowest flat and heaped clusters that a search with learned potentials and DFT found. Each semilocal method relaxed those, and any hybrid's or VASP's values are single points. A positive binding is a gain. One that breaks or much stretches a bond of the slab counts as reacted, and is used only where no other was found, or where most clusters react. A cluster is heaped if an atom sits on top of others, or stands over 1.2 Å above one and clearly further from the slab, so an upright one counts. Any other is called flat, and can be tilted, puckered or even three-dimensional. Either may be a saddle. This method missed our own marks against measurements. In r²SCAN+rVV10, dimers' binding on metals had a median error of 47% (0.09 eV; always guessing the measured median gives 34%), too strong in 6 of 14, with the right sign in 10 of 11 changes over 0.1 eV. Lone atoms' binding, nearly all on metals, had a median error of 26% (0.53 eV; always guessing the measured median gives 15%), too strong in 21 of 26, with the right sign in 48 of 62 changes over 0.1 eV. Whether the flat cluster of six is the lower gave the observed wetting in 50 of 59 pairs, and wrongly said 'wets' in 9 and 'does not wet' in 0, while guessing that metals alone are wetted gets 50. No nitride, silica or passivated face was among these. The search can miss a form's lowest cluster, and the slab, its mesh or a sheet's cell can be too small. A search of twice the effort from another seed, on 25 random pairs whose surface mostly stays intact, ended over 0.1 eV lower for 8 of 129 structures and as much higher for 1 (by at most 1.2 eV, or 11% of that one's binding against free atoms). It found 6 forms that the first hadn't, and missed 3. With a denser mesh (and a metal one layer thicker) or a wider sheet, the binding per atom of 12 clusters of four against free atoms moved by at most 0.09 eV (2%). Heaped less flat moved by at most 0.11 eV (10% of its mean size), but for one case whose new search missed the lowest heap, by 2.0 eV."], "members": [{"member": "2 atoms", "r²SCAN+rVV10": 2.1, "PBEsol": 2.32, "rev-vdW-DF2": 2.2, "HSE06+D3(BJ)": 2.2}, {"member": "3 atoms", "r²SCAN+rVV10": 0.6, "PBEsol": 0.8, "rev-vdW-DF2": 0.55}, {"member": "4 atoms", "note": "Its flat form's atoms differ in height by 0.9 Å, so that form isn't a level layer.", "r²SCAN+rVV10": 2.03, "PBEsol": 2.18, "rev-vdW-DF2": 2.05}, {"member": "5 atoms", "note": "Its own record lists doubts.", "r²SCAN+rVV10": 0.86, "PBEsol": 1.09, "rev-vdW-DF2": 0.91}, {"member": "6 atoms", "note": "Its flat form's atoms differ in height by 0.9 Å, so that form isn't a level layer. Its own record lists doubts.", "r²SCAN+rVV10": 2.02, "PBEsol": 2.13, "rev-vdW-DF2": 1.98}], "agreement": {"margin": 0.05, "all methods": {"on_each_member's_sign": {"agree": 5, "disagree": 0}, "on_each_pair's_order": {"agree": 9, "disagree": 0, "too_close_to_tell": 1}}, "PBEsol against r²SCAN+rVV10": {"on_each_member's_sign": {"agree": 5, "disagree": 0}, "on_each_pair's_order": {"agree": 9, "disagree": 0, "too_close_to_tell": 1}, "mean_difference": 0.182, "mean_absolute_difference_as_percent_of_the_mean_size": 12.0, "mean_absolute_difference_in_changes_between_members_as_percent_of_their_mean_size": 7.4}, "rev-vdW-DF2 against r²SCAN+rVV10": {"on_each_member's_sign": {"agree": 5, "disagree": 0}, "on_each_pair's_order": {"agree": 9, "disagree": 0, "too_close_to_tell": 1}, "mean_difference": 0.016, "mean_absolute_difference_as_percent_of_the_mean_size": 3.4, "mean_absolute_difference_in_changes_between_members_as_percent_of_their_mean_size": 9.4}}}, {"quantity": "energy per atom over the bulk metal, in eV", "methods_and_checks": ["Slab DFT in our DFT code, on the lowest flat and heaped clusters that a search with learned potentials and DFT found. Each semilocal method relaxed those, and any hybrid's or VASP's values are single points. A positive binding is a gain. One that breaks or much stretches a bond of the slab counts as reacted, and is used only where no other was found, or where most clusters react. A cluster is heaped if an atom sits on top of others, or stands over 1.2 Å above one and clearly further from the slab, so an upright one counts. Any other is called flat, and can be tilted, puckered or even three-dimensional. Either may be a saddle. This method missed our own marks against measurements. In r²SCAN+rVV10, dimers' binding on metals had a median error of 47% (0.09 eV; always guessing the measured median gives 34%), too strong in 6 of 14, with the right sign in 10 of 11 changes over 0.1 eV. Lone atoms' binding, nearly all on metals, had a median error of 26% (0.53 eV; always guessing the measured median gives 15%), too strong in 21 of 26, with the right sign in 48 of 62 changes over 0.1 eV. Whether the flat cluster of six is the lower gave the observed wetting in 50 of 59 pairs, and wrongly said 'wets' in 9 and 'does not wet' in 0, while guessing that metals alone are wetted gets 50. No nitride, silica or passivated face was among these. The search can miss a form's lowest cluster, and the slab, its mesh or a sheet's cell can be too small. A search of twice the effort from another seed, on 25 random pairs whose surface mostly stays intact, ended over 0.1 eV lower for 8 of 129 structures and as much higher for 1 (by at most 1.2 eV, or 11% of that one's binding against free atoms). It found 6 forms that the first hadn't, and missed 3. With a denser mesh (and a metal one layer thicker) or a wider sheet, the binding per atom of 12 clusters of four against free atoms moved by at most 0.09 eV (2%). Heaped less flat moved by at most 0.11 eV (10% of its mean size), but for one case whose new search missed the lowest heap, by 2.0 eV."], "members": [{"member": "2 atoms", "r²SCAN+rVV10": 1.28, "PBEsol": 1.33, "rev-vdW-DF2": 1.13}, {"member": "3 atoms", "r²SCAN+rVV10": 1.43, "PBEsol": 1.45, "rev-vdW-DF2": 1.31}, {"member": "4 atoms", "note": "Its flat form's atoms differ in height by 0.9 Å, so that form isn't a level layer.", "r²SCAN+rVV10": 1.15, "PBEsol": 1.16, "rev-vdW-DF2": 1.03}, {"member": "5 atoms", "note": "Its own record lists doubts.", "r²SCAN+rVV10": 1.21, "PBEsol": 1.21, "rev-vdW-DF2": 1.09}, {"member": "6 atoms", "note": "Its flat form's atoms differ in height by 0.9 Å, so that form isn't a level layer. Its own record lists doubts.", "r²SCAN+rVV10": 1.06, "PBEsol": 1.07, "rev-vdW-DF2": 0.95}], "agreement": {"margin": 0.04, "all methods": {"on_each_member's_sign": {"agree": 5, "disagree": 0}, "on_each_pair's_order": {"agree": 9, "disagree": 0, "too_close_to_tell": 1}}, "PBEsol against r²SCAN+rVV10": {"on_each_member's_sign": {"agree": 5, "disagree": 0}, "on_each_pair's_order": {"agree": 10, "disagree": 0}, "mean_difference": 0.018, "mean_absolute_difference_as_percent_of_the_mean_size": 1.5, "mean_absolute_difference_in_changes_between_members_as_percent_of_their_mean_size": 12.6}, "rev-vdW-DF2 against r²SCAN+rVV10": {"on_each_member's_sign": {"agree": 5, "disagree": 0}, "on_each_pair's_order": {"agree": 9, "disagree": 0, "too_close_to_tell": 1}, "mean_difference": -0.124, "mean_absolute_difference_as_percent_of_the_mean_size": 10.1, "mean_absolute_difference_in_changes_between_members_as_percent_of_their_mean_size": 9.2}}}]}